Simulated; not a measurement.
{"formula": "La3CuN", "space_group": "Pnma", "property": "plasma frequency and Fermi velocity", "method": {"name": "r²SCAN", "program": "The DFT code and BoltzTraP2 26.3.1", "known_error": "In our tests on 28 metals, its plasma frequencies missed the measured ones by 13% in the median and were mostly too high, most of all in the magnets Fe and FeSn, at 1.7 and 2.6 times the measured."}, "notes": ["BoltzTraP2 interpolated the bands from 525 irreducible k-points. The sums over the Fermi surface are at 300 K, without spin–orbit coupling. The plasma frequency is Drude's, unscreened. All electrons are taken to have one mean free path λ, which isn't calculated. Correlations that make electrons heavier are left out."], "values": {"plasma_frequency_eV": 2.34, "rms_fermi_velocity_1e5_m_per_s": 2.93, "resistivity_times_mean_free_path_1e-16_ohm_m2": 28.2, "lowest_plasma_frequency_eV": 1.99, "highest_plasma_frequency_eV": 2.73, "resistivity_times_mean_free_path_along_best_axis_1e-16_ohm_m2": 22.7, "resistivity_times_mean_free_path_along_worst_axis_1e-16_ohm_m2": 34.1}, "structure": {"cell": {"a": 7.176, "b": 10.072, "c": 6.857}, "sites": [["La", "4c", 0.0306, 0.25, 0.1095], ["La", "8d", 0.2098, 0.054, 0.7015], ["Cu", "4c", 0.4399, 0.25, 0.9692], ["N", "4a", 0, 0, 0]], "relaxed_in": "r²SCAN", "starting_structure": "a guess, made by putting other elements into another crystal's structure, and relaxing or resizing it with learned potentials"}, "ground_state": {"method": "r²SCAN", "program": "dft", "energy_above_hull_meV_per_atom": 0, "magnetic_order": "none"}, "notes_on_the_results": {"notes": ["The plasma frequency is 2.73 eV along a, 2.24 along c and 1.99 along b, with a root mean square of 2.34. On their own k-mesh, these sums have 0.61 states per eV and atom at the Fermi level.", "The resistivity times λ is 22.7 × 10⁻¹⁶ Ω m² along a, 30.3 along c and 34.1 along b, with a harmonic mean of 28.2."]}, "run_times": {"this_property": ["r²SCAN single point with band energies, 7 runs (20 atoms, 96 k-points): from 15 s (bands at 36 k-points) to 66 s (bands at 320 k-points) on 16 vCPUs (AMD EPYC), summing to 4.6 min.", "BoltzTraP2, band interpolation and Boltzmann transport, 4 runs (20 atoms): from 2 s (12 bands, 216 irreducible k-points) to 4 s (12 bands, 525 irreducible k-points) on 4 vCPUs (AMD EPYC), summing to 12 s.", "Together these used 75 vCPU-minutes."]}}